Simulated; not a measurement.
{"material": "amorphous Si₈₅Y₁₅ oxynitride with 26% N", "family": "silicate, aluminate and oxynitride glasses", "design": {"Al": 0, "Mg": 0, "Sr": 0, "La": 0, "Y": 15, "Sc": 0, "Ta": 0, "Ti": 0, "nitrogen": 26}, "nominal_atomic_percent": {"Si": 31.44, "Y": 5.55, "O": 46.63, "N": 16.38}, "method": "One small cell of this glass, which a learned potential quenched from the melt. r²SCAN in the DFT code relaxed the atoms without spin, in a cell whose volume the potential had set, and HSE06 was run on the result. A gap lies between a cell's highest filled and lowest empty levels at Γ, so tail and defect states count. The formation energy is from the elements' crystals and O₂ and N₂ molecules, with no correction. The quench is many orders of magnitude faster than any real melt's, and the glass has no hydrogen or pores, so a deposited film may be denser or lighter. This composition may crystallise, unmix or lose nitrogen when it is really melted.", "check_against_measurements": "None of these values has been checked against measurements.", "atoms_in_the_cell": {"N": 13, "O": 38, "Si": 25, "Y": 5}, "shows_crystalline_order": false, "formation_energy_ev_per_atom": -2.465, "r2scan_gap_ev": 3.621, "hse06_gap_ev": 4.54, "relaxation": {"converged": true, "steps": 8, "energy_change_ev": -0.129, "largest_force_left_ev_per_angstrom": 0.035}, "structure_from_the_learned_potential": {"cubic_cell_side_angstrom": 10.271, "positions_angstrom": {"N": [[9.985, 10.053, 6.13], [7.155, 0.228, 5.582], [9.331, 6.034, 5.282], [9.473, 7.357, 2.831], [7.508, 4.773, 7.124], [4.1, 9.53, 4.312], [3.497, 2.239, 4.505], [0.13, 0.857, 0.975], [5.178, 5.128, 1.515], [1.189, 4.004, 4.908], [8.411, 2.274, 6.255], [0.595, 8.395, 0.311], [2.377, 6.253, 10.048]], "O": [[5.466, 5.896, 8.896], [4.088, 0.911, 9.339], [10.062, 5.801, 0.614], [3.148, 8.275, 1.669], [1.415, 6.27, 6.584], [1.169, 3.673, 0.075], [8.627, 9.874, 9.619], [2.158, 9.451, 6.416], [8.728, 2.926, 8.875], [8.11, 7.693, 0.502], [3.466, 3.889, 6.313], [5.655, 1.105, 3.058], [2.371, 7.442, 4.068], [1.669, 1.771, 6.655], [5.035, 7.26, 3.268], [4.957, 4.76, 4.2], [9.533, 4.552, 3.04], [0.875, 0.227, 8.694], [4.825, 3.496, 9.549], [7.23, 5.779, 3.286], [6.14, 1.548, 0.339], [7.926, 6.984, 7.975], [0.824, 2.449, 2.73], [4.597, 9.767, 7.285], [3.295, 0.977, 2.08], [6.172, 1.717, 7.934], [1.708, 4.897, 2.242], [3.981, 7.489, 6.379], [7.108, 7.35, 5.477], [7.25, 4.844, 9.971], [9.142, 0.937, 3.79], [3.277, 8.671, 9.388], [7.856, 2.346, 1.945], [10.171, 4.237, 7.196], [7.15, 9.877, 1.631], [5.973, 9.175, 9.594], [1.038, 9.99, 3.359], [5.865, 2.759, 5.635]], "Si": [[10.227, 9.948, 10.031], [1.035, 0.268, 7.012], [7.962, 6.342, 6.373], [1.391, 5.2, 0.625], [8.826, 5.974, 3.568], [0.154, 0.882, 2.716], [4.585, 3.485, 5.079], [9.638, 7.361, 1.118], [5.603, 5.675, 2.987], [3.563, 8.086, 3.253], [5.374, 1.984, 9.287], [0.429, 5.168, 5.984], [7.106, 5.668, 8.522], [5.55, 4.842, 10.266], [2.333, 7.878, 0.276], [8.807, 0.77, 5.444], [4.033, 0.911, 3.498], [0.8, 3.99, 3.259], [2.29, 2.845, 5.604], [6.782, 1.671, 6.391], [4.53, 9.599, 8.908], [7.414, 9.133, 0.147], [6.73, 1.24, 1.814], [8.727, 3.492, 7.383], [3.727, 9.035, 6.075]], "Y": [[0.553, 8.347, 4.647], [3.231, 6.058, 7.72], [6.596, 8.929, 4.156], [2.184, 1.745, 0.483], [9.079, 3.424, 0.579]]}}, "structure_relaxed_by_dft": {"cubic_cell_side_angstrom": 10.271, "positions_angstrom": {"N": [[10.001, 10.066, 6.115], [7.151, 0.228, 5.548], [9.328, 6.036, 5.297], [9.482, 7.362, 2.84], [7.522, 4.788, 7.131], [4.09, 9.514, 4.311], [3.511, 2.222, 4.509], [0.142, 0.873, 0.981], [5.134, 5.121, 1.516], [1.179, 3.991, 4.92], [8.43, 2.245, 6.282], [0.596, 8.413, 0.335], [2.387, 6.263, 10.068]], "O": [[5.416, 5.88, 8.881], [4.097, 0.918, 9.327], [10.061, 5.814, 0.633], [3.149, 8.274, 1.69], [1.416, 6.231, 6.618], [1.165, 3.699, 0.041], [8.644, 9.896, 9.61], [2.179, 9.454, 6.444], [8.694, 2.941, 8.894], [8.115, 7.718, 0.513], [3.476, 3.889, 6.306], [5.645, 1.072, 3.049], [2.365, 7.396, 4.061], [1.681, 1.778, 6.656], [5.033, 7.25, 3.267], [4.962, 4.755, 4.208], [9.536, 4.554, 3.053], [0.898, 0.24, 8.711], [4.84, 3.49, 9.545], [7.234, 5.757, 3.244], [6.158, 1.555, 0.335], [7.81, 7.032, 7.935], [0.834, 2.442, 2.751], [4.614, 9.742, 7.284], [3.287, 0.995, 2.057], [6.189, 1.704, 7.931], [1.71, 4.881, 2.239], [3.99, 7.481, 6.376], [7.093, 7.342, 5.431], [7.237, 4.888, 9.968], [9.149, 0.874, 3.778], [3.279, 8.679, 9.394], [7.847, 2.341, 1.981], [10.159, 4.224, 7.211], [7.168, 9.885, 1.628], [5.979, 9.173, 9.596], [1.107, 10.001, 3.351], [5.883, 2.755, 5.633]], "Si": [[10.239, 9.962, 10.033], [1.039, 0.27, 7.007], [7.942, 6.355, 6.356], [1.383, 5.205, 0.631], [8.824, 5.974, 3.574], [0.181, 0.875, 2.735], [4.596, 3.47, 5.083], [9.64, 7.369, 1.128], [5.6, 5.662, 2.986], [3.552, 8.054, 3.266], [5.39, 1.982, 9.285], [0.416, 5.153, 6.001], [7.06, 5.685, 8.509], [5.543, 4.846, 0.0], [2.343, 7.886, 0.296], [8.814, 0.77, 5.429], [4.021, 0.898, 3.475], [0.798, 3.99, 3.264], [2.3, 2.846, 5.6], [6.801, 1.66, 6.387], [4.534, 9.609, 8.908], [7.43, 9.156, 0.133], [6.728, 1.242, 1.816], [8.711, 3.489, 7.39], [3.726, 9.026, 6.081]], "Y": [[0.554, 8.362, 4.616], [3.222, 6.067, 7.726], [6.584, 8.938, 4.125], [2.165, 1.783, 0.471], [9.058, 3.433, 0.589]]}}, "run_times": ["a learned potential's quench at 7 K/ps in LAMMPS, 4 melts to a run, 4 runs (400 to 403 atoms): 3,971 to 4,975 s each on 4 vCPUs (AMD EPYC).", "a learned potential's quench of 6 small cells in LAMMPS (81 atoms): 216 s on 4 vCPUs (AMD EPYC).", "r²SCAN relaxation, 6 runs (76 to 81 atoms): 18 to 148 s each on 16 vCPUs (AMD EPYC, Intel Xeon).", "r²SCAN single point, 6 runs (76 to 81 atoms): 6 to 14 s each on 16 vCPUs (AMD EPYC, Intel Xeon).", "HSE06 single point, 6 runs (76 to 81 atoms): 11 to 22 s each on 16 vCPUs (AMD EPYC)."]}